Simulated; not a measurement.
{"formula": "FrRbAu4P2", "space_group": "I-4m2", "property": "effective masses", "method": {"name": "r²SCAN+rVV10 without spin–orbit coupling or phonons, as the bare bands' conductivity masses, averaged over each edge's carriers at 300 K", "program": "The DFT code and BoltzTraP2 26.3.1", "known_error": "In our tests against HSE06 with spin–orbit coupling, r²SCAN's mean masses were 8% off for the electrons of 12 semiconductors and 13% off for the holes of nine, which were mostly too light."}, "notes": ["A carrier's mass is the harmonic mean over directions.", "The distance to the next band is the least at one k-point, among the states within 0.1 eV of the edge.", "Spin–orbit coupling on its heavy atoms can change the masses markedly.", "Spin–orbit coupling splits a degenerate valence top, and can make the holes' density-of-states mass lighter.", "The remaining notes are on the crystal's structure and ground state.", "Nearly all the compounds of Fr from which the hull is built are copies of like elements' compounds, so a missing competing phase is likelier than usual.", "The gap in r²SCAN+rVV10 is typically 20 to 30% too narrow, by our tests.", "With spin–orbit coupling a gap in r²SCAN+rVV10 is usually too narrow, so it needn't be nearer the real one than the gap without."], "structure": {"cell": {"a": 6.025, "c": 14.221}, "sites": [["Fr", "2a", 0, 0, 0], ["Rb", "2c", 0, 0.5, 0.25], ["Au", "8i", 0.2478, 0, 0.3737], ["P", "2b", 0, 0, 0.5], ["P", "2d", 0, 0.5, 0.75]], "relaxed_in": "r²SCAN+rVV10", "starting_structure": "a guess, made by putting other elements into another crystal's structure, with its cell estimated from like compounds, by learned potentials and a fit to DFT's volumes"}, "values": {"electron_mass_mₑ": 0.23, "electron_masses_by_direction_mₑ": {"in the ab plane": 0.16, "along c": 7.6}, "electron_density_of_states_mass_mₑ": 0.47, "effective_density_of_conduction_states_at_300_K_per_cm3": 8e+18, "conduction_bottom_at": "Γ", "distance_to_the_next_conduction_band_eV": 0.14, "hole_mass_mₑ": 0.81, "hole_masses_by_direction_mₑ": {"in the ab plane": 0.89, "along c": 0.69}, "hole_density_of_states_mass_mₑ": 3.4, "effective_density_of_valence_states_at_300_K_per_cm3": 1.6e+20, "valence_top_at": "Γ", "distance_to_the_next_valence_band_eV": 0.0}, "ground_state": {"method": "r²SCAN+rVV10", "program": "dft", "energy_above_hull_meV_per_atom": 16, "magnetic_order": "none"}, "notes_on_the_results": {"notes": ["Two bands meet at the valence top, to within 5 meV."]}, "run_times": {"this_property": ["r²SCAN+rVV10 single point with band energies (8 atoms, 32 k-points, bands at 27 k-points): 29 s on 4 vCPUs (Intel Xeon).", "r²SCAN+rVV10 single point with band energies, 5 runs (8 atoms, 32 k-points): from 15 s (bands at 154 k-points) to 82 s (bands at 320 k-points) on 16 vCPUs, summing to 3.9 min.", "BoltzTraP2, band interpolation and Boltzmann transport (8 atoms, 6 bands, 657 irreducible k-points): 12 s on 4 vCPUs (Intel Xeon).", "Together these used 65 vCPU-minutes."]}}